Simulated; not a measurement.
{"material": "I4₁/a SrZnF₄(112) on I4/mmm Ba₂ZrS₄(110)", "family": "junctions of semiconductors and insulators", "design": {"substrate": "Ba2ZrS4", "film": "SrZnF4", "fit": 1}, "method": "One abrupt interface between two stoichiometric slabs in vacuum, at 0 K, with the film strained to the substrate. Indices are on the axes of each space group's standard setting. Each crystal was relaxed beforehand in r²SCAN+rVV10 in VASP. The learned potential PET-MAD ranked its faces and endings, and with D3 chose the arrangement, and but for magnetic metals and some other magnets set the film's thinning and inner displacements and each slab's far face, which DFT holds as they are. r²SCAN+rVV10 in our DFT code (PAW, 480 eV, dipole correction) relaxed up to 6 Å on each side of the interface, and the same atoms of each slab alone, for up to three pairs of endings. The values are those of the pair with the highest work of separation less the cost of its two cuts, which is the potential's less what the bare slabs gain in DFT. Band edges are those of the unstrained bulk crystals in HSE06, plus any spin–orbit shift from r²SCAN in VASP, lined up by the atoms' potentials in each slab's middle, and followed to the interface along any field there.", "check_against_measurements": {"summary": "The valence offsets were compared with published measurements on 103 pairs, whatever face was measured, and the conduction offsets on 40, many of them derived from measured gaps. They were 0.91 and 0.93 eV off (root mean square). Half of the valence offsets were within 0.38 eV, but 19 missed by over 1 eV, and the worst by 3.9 eV. Sorted afterwards, those with a face that is said to be made neutral by a partly filled plane, or with a warning of a field, did no better than predicting no change, and those with a gap of over 6 eV were about 1.2 eV off. The work and the dipole are unchecked. About a fifth of the library was added after this comparison: most of its magnets, ordered alloys and semimetals, every crystal of over 24 atoms, and those with Pr, Nd or a noble gas.", "properties": {"valence offset": {"bar": "missed, with a mean error in a change of 0.92 eV, against a bar of 0.35 and 1.76 for predicting no change", "least_change_taken_as_resolved": "0.95 eV"}, "conduction offset": {"bar": "missed, with a mean error in a change of 0.70 eV, against a bar of 0.35 and 1.42 for predicting no change", "least_change_taken_as_resolved": "0.95 eV"}}}, "known_limit": "Our DFT code often warns that a k-mesh, which is shifted off Γ, lacks the crystal's symmetry. For 107 bulk crystals with that warning, the HSE06 gaps were within 0.1 eV of VASP's. Its effect on the slabs is untested.", "warnings": ["Nothing tests how far the two crystals would react in time, or whether this interface could be grown. Other faces, endings or oxygen contents can give very different values."], "caution": "Some of these results are doubtful; see the notes after them.", "substrate": {"formula": "Ba2ZrS4", "space_group": "I4/mmm", "lattice_lengths_A": [4.958, 4.958, 15.764], "face": "(110)", "cells_in_the_ending": 1, "outer_planes_before_relaxing": "S, Ba₂ZrS₂ at 1.8 Å (the cut goes through a plane of S₂, and leaves it partly filled, with S)", "on_the_relaxed_bare_face": "each element's outermost atom lies at a depth of 0.0 Å for S, 1.4 Å for Zr and 1.7 Å for Ba", "hse06_gap_eV": 1.36, "r2scan_rvv10_gap_without_spin_orbit_coupling_eV": 0.9, "spin_orbit_coupling_included": true, "bare_ionisation_energy_eV": 6.16, "bare_electron_affinity_eV": 4.8}, "film": {"formula": "SrZnF4", "space_group": "I4_1/a", "lattice_lengths_A": [5.427, 5.427, 11.55], "face": "(112)", "cells_in_the_ending": 1, "outer_planes_before_relaxing": "F, F₂ at 0.5 Å, Sr₂Zn₂F at 1.2 Å, F at 1.6 Å", "on_the_relaxed_bare_face": "each element's outermost atom lies at a depth of 0.0 Å for F, 1.2 Å for Sr and 1.3 Å for Zn", "note": "The lattice lengths are the unstrained crystal's, and the bare levels the strained film's.", "hse06_gap_eV": 7.66, "r2scan_rvv10_gap_without_spin_orbit_coupling_eV": 5.89, "spin_orbit_coupling_included": true, "bare_ionisation_energy_eV": 10.14, "bare_electron_affinity_eV": 2.49}, "fit": "2 cells of SrZnF₄(112) on 2 of Ba₂ZrS₄(110), with [11-1] along [1-10], in 110.5 Å² and 242 atoms; the film is strained by +2.7% and +1.1% in the plane and −1.9% along its normal", "values": {"valence_offset_eV": -4.34, "conduction_offset_eV": 1.95, "work_of_separation_J_per_m2": 1.0, "shortest_distance_across_A": 2.11, "interface_dipole_eV": -0.36, "alignment": "straddling (type I), with the lower conduction edge in Ba₂ZrS₄ and the higher valence edge in Ba₂ZrS₄"}, "standard_errors": {}, "definitions": {"valence_offset_eV": "The film's valence edge less the substrate's.", "conduction_offset_eV": "The film's conduction edge less the substrate's.", "work_of_separation_J_per_m2": "The energy to part the interface into two relaxed slabs, with the film still strained.", "shortest_distance_across_A": "The shortest distance between an atom of the substrate and one of the film.", "interface_dipole_eV": "How far joining raises the film's levels against the substrate's, from where a common vacuum level puts them."}, "search": ["the learned potential PET-MAD, with D3's dispersion, relaxed 32 placings, and has a work of separation of 1.06 J/m² for this one", "Ba₂ZrS₄ ends, before relaxing and in one cell of its face, in S, Ba₂ZrS₂ at 1.8 Å (the cut goes through a plane of S₂, and leaves it partly filled, with S)", "SrZnF₄ ends, before relaxing and in one cell of its face, in F, F₂ at 0.5 Å, Sr₂Zn₂F at 1.2 Å, F at 1.6 Å"], "other_endings": [], "bonding": "shortest distance across 2.11 Å (F–Zr, the film's atom first); contacts within 1.17 times their covalent radii and 0.7 Å of both atoms' shortest: F–Zr 2.7 per nm² at 2.11–2.34 Å, Zn–S 1.8 per nm² at 2.22–2.24 Å, F–Ba 2.7 per nm² at 2.57–2.99 Å, Sr–S 1.8 per nm² at 3.16–3.22 Å", "structure": {"cell_A": [[7.012, 0.0, 0.0], [0.0, 15.764, 0.0], [0.0, 0.0, 56.0]], "symbols": "S Ba Ba Zr S S S S Ba Ba Zr S S S S Ba Ba Zr S S S S Ba Ba Zr S S S S Ba Ba Zr S S S S Ba Ba Zr S S S S Ba Ba Zr S S S S Ba Ba Zr S S S S Ba Ba Zr S S S S Ba Ba Zr S S S S Ba Ba Zr S S S S Ba Ba Zr S S S S Ba Ba Zr S S S S Ba Ba Zr S S S F F F F Sr Sr Zn Zn F F F F F F F F Sr Sr Zn Zn F F F F F F F F Sr Sr Zn Zn F F F F F F F F Sr Sr Zn Zn F F F F F F F F Sr Sr Zn Zn F F F F F F F F Sr Sr Zn Zn F F F F F F F F Sr Sr Zn Zn F F F F F F F F Sr Sr Zn Zn F F F F F F F F Sr Sr Zn Zn F F F F F F F F Sr Sr Zn Zn F F F F F F F F Sr Sr Zn Zn F F F F F F F F Sr Sr Zn Zn F F F F", "substrate_atoms": 98, "positions_from_the_learned_potential_A": [[4.85, 0.0, 6.63], [0.1, 5.55, 8.39], [3.61, 2.32, 8.39], [6.75, 15.76, 8.08], [0.23, 2.47, 8.19], [3.74, 5.41, 8.17], [1.92, 15.76, 9.71], [5.44, 15.75, 10.08], [3.58, 5.66, 11.69], [0.07, 2.21, 11.69], [3.46, 15.76, 11.61], [3.53, 2.59, 11.66], [0.02, 5.28, 11.67], [5.26, 0.0, 13.39], [1.75, 0.0, 13.39], [0.0, 5.65, 15.15], [3.51, 2.24, 15.15], [0.0, 0.0, 15.15], [0.0, 2.58, 15.15], [3.51, 5.3, 15.15], [1.75, 0.0, 16.9], [5.26, 0.0, 16.9], [3.51, 5.65, 18.65], [7.01, 2.24, 18.65], [3.51, 0.0, 18.65], [3.51, 2.58, 18.65], [7.01, 5.3, 18.65], [5.26, 0.0, 20.41], [1.75, 0.0, 20.41], [0.0, 5.65, 22.16], [3.51, 2.24, 22.16], [0.0, 0.0, 22.16], [0.0, 2.58, 22.16], [3.51, 5.3, 22.16], [1.75, 0.0, 23.91], [5.26, 0.0, 23.91], [3.58, 5.71, 25.66], [0.03, 2.23, 25.58], [3.5, 0.03, 25.7], [3.47, 2.62, 25.56], [7.01, 5.28, 25.63], [5.29, 0.15, 27.4], [1.76, 0.11, 27.5], [0.17, 5.59, 28.92], [3.55, 2.38, 28.93], [6.94, 15.72, 29.31], [0.05, 2.49, 29.34], [3.72, 5.46, 29.08], [5.05, 15.41, 30.96], [1.35, 7.88, 6.63], [3.61, 13.44, 8.39], [0.1, 10.2, 8.39], [3.24, 7.88, 8.08], [3.73, 10.35, 8.19], [0.23, 13.29, 8.17], [5.43, 7.88, 9.71], [1.93, 7.87, 10.08], [0.07, 13.54, 11.69], [3.57, 10.1, 11.69], [6.96, 7.88, 11.61], [0.03, 10.47, 11.66], [3.52, 13.17, 11.67], [1.75, 7.88, 13.39], [5.26, 7.88, 13.39], [3.51, 13.53, 15.15], [7.01, 10.12, 15.15], [3.51, 7.88, 15.15], [3.51, 10.46, 15.15], [7.01, 13.18, 15.15], [5.26, 7.88, 16.9], [1.75, 7.88, 16.9], [0.0, 13.53, 18.65], [3.51, 10.12, 18.65], [7.01, 7.88, 18.65], [0.0, 10.46, 18.65], [3.51, 13.18, 18.65], [1.75, 7.88, 20.41], [5.26, 7.88, 20.41], [3.51, 13.53, 22.16], [7.01, 10.12, 22.16], [3.51, 7.88, 22.16], [3.51, 10.46, 22.16], [7.01, 13.18, 22.16], [5.26, 7.88, 23.91], [1.75, 7.88, 23.91], [6.99, 13.58, 25.61], [3.52, 10.09, 25.55], [0.02, 7.86, 25.76], [7.0, 10.49, 25.52], [3.48, 13.23, 25.63], [1.92, 7.88, 27.33], [5.33, 7.86, 27.55], [3.31, 13.51, 28.93], [6.88, 10.29, 28.65], [3.45, 8.12, 29.52], [3.59, 10.45, 28.7], [6.91, 13.25, 28.85], [1.09, 8.11, 30.42], [6.59, 15.75, 49.37], [3.63, 12.83, 48.43], [6.32, 3.05, 48.76], [3.56, 1.66, 48.39], [0.99, 1.38, 48.15], [4.77, 15.12, 48.11], [1.58, 13.26, 47.51], [4.59, 11.16, 48.11], [2.24, 15.0, 47.81], [6.67, 13.59, 47.28], [1.71, 11.41, 47.16], [6.08, 0.92, 46.69], [4.66, 11.46, 46.18], [1.81, 0.97, 45.66], [4.29, 14.65, 45.72], [1.67, 13.45, 45.36], [6.07, 13.06, 44.96], [2.62, 3.18, 44.9], [6.18, 1.27, 44.82], [2.61, 15.15, 44.98], [0.11, 2.93, 44.55], [4.37, 1.56, 44.16], [6.76, 15.32, 44.13], [4.01, 12.67, 43.63], [2.55, 15.34, 43.06], [6.82, 12.69, 42.57], [2.19, 2.81, 42.54], [6.44, 1.53, 42.07], [3.95, 1.19, 41.77], [0.46, 15.0, 41.78], [3.98, 13.04, 41.74], [0.44, 3.15, 41.82], [4.99, 14.66, 41.5], [2.23, 13.38, 41.02], [4.61, 11.38, 40.99], [1.87, 0.85, 40.5], [0.4, 11.39, 39.93], [4.67, 0.87, 39.44], [0.04, 14.63, 39.41], [4.29, 13.35, 38.94], [1.8, 13.01, 38.64], [5.33, 3.18, 38.65], [1.83, 1.22, 38.61], [5.3, 14.97, 38.69], [2.84, 2.84, 38.37], [0.08, 1.56, 37.89], [2.46, 15.32, 37.86], [6.73, 12.67, 37.36], [5.27, 15.34, 36.79], [2.41, 12.68, 36.23], [4.85, 2.76, 36.26], [2.12, 1.48, 35.79], [6.65, 1.19, 35.51], [3.24, 14.99, 35.53], [6.89, 12.93, 35.46], [3.1, 3.14, 35.58], [0.73, 14.63, 35.04], [5.11, 13.36, 34.81], [0.37, 11.26, 34.63], [4.54, 0.88, 34.18], [3.33, 11.24, 33.76], [0.52, 0.81, 33.17], [2.9, 14.42, 33.2], [0.2, 13.13, 32.64], [4.76, 12.79, 32.5], [0.81, 3.13, 32.37], [4.44, 1.31, 32.31], [1.09, 14.82, 32.67], [5.39, 3.0, 32.28], [2.9, 2.17, 31.43], [1.42, 15.35, 30.73], [2.8, 12.42, 31.18], [6.59, 7.87, 49.37], [3.63, 4.95, 48.43], [6.32, 10.93, 48.76], [3.56, 9.54, 48.39], [0.99, 9.27, 48.15], [4.77, 7.24, 48.11], [1.58, 5.38, 47.51], [4.59, 3.28, 48.11], [2.24, 7.12, 47.81], [6.67, 5.71, 47.28], [1.71, 3.53, 47.16], [6.08, 8.8, 46.69], [4.66, 3.58, 46.18], [1.81, 8.86, 45.66], [4.29, 6.76, 45.72], [1.67, 5.57, 45.36], [6.07, 5.18, 44.96], [2.62, 11.06, 44.9], [6.18, 9.15, 44.82], [2.61, 7.27, 44.98], [0.11, 10.81, 44.55], [4.37, 9.44, 44.16], [6.76, 7.44, 44.13], [4.01, 4.79, 43.63], [2.55, 7.45, 43.06], [6.82, 4.81, 42.57], [2.19, 10.69, 42.54], [6.44, 9.41, 42.07], [3.95, 9.07, 41.77], [0.46, 7.12, 41.78], [3.98, 5.16, 41.74], [0.44, 11.03, 41.82], [4.99, 6.78, 41.5], [2.23, 5.5, 41.02], [4.61, 3.5, 40.99], [1.87, 8.73, 40.5], [0.4, 3.51, 39.93], [4.67, 8.75, 39.44], [0.04, 6.75, 39.41], [4.29, 5.47, 38.94], [1.8, 5.13, 38.64], [5.33, 11.06, 38.65], [1.83, 9.1, 38.61], [5.3, 7.09, 38.69], [2.84, 10.72, 38.37], [0.08, 9.44, 37.89], [2.46, 7.44, 37.86], [6.73, 4.79, 37.36], [5.27, 7.45, 36.79], [2.53, 4.82, 36.33], [4.9, 10.63, 36.28], [2.13, 9.35, 35.78], [6.66, 9.0, 35.55], [3.17, 7.08, 35.53], [6.56, 5.15, 35.47], [3.12, 10.98, 35.68], [0.64, 6.73, 35.21], [4.82, 5.43, 34.72], [0.18, 3.49, 34.71], [4.65, 8.61, 34.15], [2.86, 3.57, 33.72], [0.09, 8.69, 33.13], [2.67, 6.84, 33.19], [6.52, 5.64, 32.55], [4.13, 5.11, 32.29], [1.43, 10.79, 32.35], [5.2, 9.02, 32.35], [0.97, 6.85, 32.29], [6.0, 10.69, 31.64], [3.45, 9.36, 31.49], [4.99, 7.56, 30.92], [1.74, 5.07, 31.38]], "relaxed_positions_A": [[4.85, 0.0, 6.63], [0.1, 5.55, 8.39], [3.61, 2.32, 8.39], [6.75, 15.76, 8.08], [0.23, 2.47, 8.19], [3.74, 5.41, 8.17], [1.92, 15.76, 9.71], [5.44, 15.75, 10.08], [3.58, 5.66, 11.69], [0.07, 2.21, 11.69], [3.46, 15.76, 11.61], [3.53, 2.59, 11.66], [0.02, 5.28, 11.67], [5.26, 0.0, 13.39], [1.75, 0.0, 13.39], [0.0, 5.65, 15.15], [3.51, 2.24, 15.15], [0.0, 0.0, 15.15], [0.0, 2.58, 15.15], [3.51, 5.3, 15.15], [1.75, 0.0, 16.9], [5.26, 0.0, 16.9], [3.51, 5.65, 18.65], [7.01, 2.24, 18.65], [3.51, 0.0, 18.65], [3.51, 2.58, 18.65], [7.01, 5.3, 18.65], [5.26, 0.0, 20.41], [1.75, 0.0, 20.41], [0.0, 5.65, 22.16], [3.51, 2.24, 22.16], [0.0, 0.0, 22.16], [0.0, 2.58, 22.16], [3.51, 5.3, 22.16], [1.75, 0.0, 23.91], [5.26, 0.0, 23.91], [3.57, 5.72, 25.65], [0.02, 2.23, 25.55], [3.49, 0.03, 25.68], [3.48, 2.62, 25.58], [7.02, 5.28, 25.64], [5.28, 0.13, 27.42], [1.75, 0.12, 27.48], [0.16, 5.61, 28.9], [3.54, 2.39, 28.9], [6.94, 15.74, 29.28], [0.03, 2.51, 29.36], [3.7, 5.47, 29.09], [5.1, 15.4, 31.0], [1.35, 7.88, 6.63], [3.61, 13.44, 8.39], [0.1, 10.2, 8.39], [3.24, 7.88, 8.08], [3.73, 10.35, 8.19], [0.23, 13.29, 8.17], [5.43, 7.88, 9.71], [1.93, 7.87, 10.08], [0.07, 13.54, 11.69], [3.57, 10.1, 11.69], [6.96, 7.88, 11.61], [0.03, 10.47, 11.66], [3.52, 13.17, 11.67], [1.75, 7.88, 13.39], [5.26, 7.88, 13.39], [3.51, 13.53, 15.15], [7.01, 10.12, 15.15], [3.51, 7.88, 15.15], [3.51, 10.46, 15.15], [7.01, 13.18, 15.15], [5.26, 7.88, 16.9], [1.75, 7.88, 16.9], [0.0, 13.53, 18.65], [3.51, 10.12, 18.65], [7.01, 7.88, 18.65], [0.0, 10.46, 18.65], [3.51, 13.18, 18.65], [1.75, 7.88, 20.41], [5.26, 7.88, 20.41], [3.51, 13.53, 22.16], [7.01, 10.12, 22.16], [3.51, 7.88, 22.16], [3.51, 10.46, 22.16], [7.01, 13.18, 22.16], [5.26, 7.88, 23.91], [1.75, 7.88, 23.91], [6.99, 13.57, 25.6], [3.52, 10.09, 25.54], [0.02, 7.87, 25.74], [7.02, 10.49, 25.52], [3.48, 13.23, 25.65], [1.91, 7.89, 27.35], [5.33, 7.88, 27.55], [3.31, 13.52, 28.93], [6.89, 10.29, 28.63], [3.44, 8.13, 29.5], [3.62, 10.47, 28.72], [6.93, 13.25, 28.89], [1.08, 8.13, 30.44], [6.58, 15.75, 49.36], [3.61, 12.84, 48.43], [6.3, 3.05, 48.75], [3.54, 1.66, 48.38], [0.97, 1.39, 48.14], [4.76, 15.12, 48.1], [1.57, 13.26, 47.51], [4.57, 11.16, 48.1], [2.22, 15.0, 47.8], [6.66, 13.6, 47.27], [1.69, 11.41, 47.15], [6.06, 0.92, 46.68], [4.64, 11.46, 46.17], [1.8, 0.97, 45.65], [4.27, 14.65, 45.71], [1.65, 13.45, 45.35], [6.05, 13.06, 44.95], [2.6, 3.18, 44.89], [6.17, 1.27, 44.81], [2.59, 15.15, 44.97], [0.09, 2.93, 44.54], [4.36, 1.56, 44.15], [6.74, 15.32, 44.12], [4.0, 12.68, 43.62], [2.53, 15.34, 43.05], [6.8, 12.69, 42.56], [2.17, 2.81, 42.53], [6.42, 1.53, 42.06], [3.93, 1.19, 41.76], [0.44, 15.0, 41.78], [3.96, 13.04, 41.73], [0.42, 3.15, 41.81], [4.97, 14.66, 41.49], [2.21, 13.38, 41.01], [4.59, 11.38, 40.98], [1.85, 0.85, 40.49], [0.38, 11.4, 39.92], [4.66, 0.87, 39.43], [0.02, 14.63, 39.4], [4.27, 13.35, 38.93], [1.79, 13.01, 38.63], [5.31, 3.18, 38.64], [1.81, 1.22, 38.6], [5.28, 14.97, 38.68], [2.83, 2.84, 38.36], [0.06, 1.56, 37.88], [2.44, 15.32, 37.85], [6.71, 12.68, 37.36], [5.25, 15.34, 36.78], [2.46, 12.68, 36.26], [4.85, 2.75, 36.27], [2.12, 1.49, 35.82], [6.65, 1.17, 35.49], [3.22, 15.0, 35.51], [6.86, 12.93, 35.44], [3.11, 3.14, 35.56], [0.73, 14.63, 35.15], [5.08, 13.35, 34.8], [0.39, 11.25, 34.66], [4.52, 0.89, 34.19], [3.32, 11.24, 33.75], [0.58, 0.78, 33.19], [2.88, 14.42, 33.2], [0.2, 13.13, 32.71], [4.75, 12.78, 32.49], [0.82, 3.11, 32.36], [4.45, 1.31, 32.31], [1.11, 14.8, 32.57], [5.41, 3.0, 32.36], [2.95, 2.22, 31.41], [1.45, 15.39, 30.69], [2.76, 12.46, 31.2], [6.58, 7.87, 49.36], [3.61, 4.95, 48.43], [6.3, 10.93, 48.75], [3.54, 9.54, 48.38], [0.97, 9.27, 48.14], [4.76, 7.24, 48.1], [1.57, 5.38, 47.51], [4.57, 3.28, 48.1], [2.22, 7.12, 47.8], [6.66, 5.71, 47.27], [1.69, 3.53, 47.15], [6.06, 8.8, 46.68], [4.64, 3.58, 46.17], [1.8, 8.86, 45.65], [4.27, 6.77, 45.71], [1.65, 5.57, 45.35], [6.05, 5.18, 44.95], [2.6, 11.07, 44.89], [6.17, 9.15, 44.81], [2.59, 7.27, 44.97], [0.09, 10.81, 44.54], [4.36, 9.44, 44.15], [6.74, 7.44, 44.12], [4.0, 4.79, 43.62], [2.53, 7.46, 43.05], [6.8, 4.81, 42.56], [2.17, 10.69, 42.53], [6.42, 9.41, 42.06], [3.93, 9.07, 41.76], [0.44, 7.12, 41.78], [3.96, 5.16, 41.73], [0.42, 11.03, 41.81], [4.97, 6.78, 41.49], [2.21, 5.5, 41.01], [4.59, 3.5, 40.98], [1.85, 8.73, 40.49], [0.38, 3.51, 39.92], [4.66, 8.75, 39.43], [0.02, 6.75, 39.4], [4.27, 5.47, 38.93], [1.79, 5.13, 38.63], [5.31, 11.06, 38.64], [1.81, 9.1, 38.6], [5.28, 7.09, 38.68], [2.83, 10.72, 38.36], [0.06, 9.44, 37.88], [2.44, 7.44, 37.85], [6.71, 4.79, 37.36], [5.25, 7.46, 36.78], [2.54, 4.81, 36.34], [4.89, 10.61, 36.28], [2.13, 9.34, 35.8], [6.66, 9.0, 35.53], [3.16, 7.06, 35.52], [6.56, 5.13, 35.44], [3.12, 10.97, 35.65], [0.64, 6.72, 35.26], [4.8, 5.4, 34.73], [0.21, 3.47, 34.73], [4.64, 8.6, 34.15], [2.86, 3.57, 33.72], [0.08, 8.67, 33.15], [2.66, 6.8, 33.21], [6.52, 5.64, 32.64], [4.14, 5.09, 32.26], [1.43, 10.79, 32.32], [5.2, 8.98, 32.35], [0.97, 6.84, 32.27], [5.98, 10.69, 31.71], [3.46, 9.35, 31.49], [4.95, 7.53, 30.94], [1.71, 5.07, 31.39]], "largest_force_eV_per_A": 0.048}, "notes_on_the_results": {"warnings": ["Ba₂ZrS₄'s bare levels, and so the dipole, are those of its partly filled plane, and may be far from a real surface's. So may the line-up, where the crystals hardly bond.", "The joined cell has rearranged, moving an atom of F in SrZnF₄ by 3.4 Å, and another search could end elsewhere."]}, "run_times": ["structure search with the learned potential PET-MAD and D3 (242 atoms): 1,197 s on 16 vCPUs (AMD EPYC).", "r²SCAN+rVV10 potentials and edges of a bulk crystal in our DFT code, 2 runs (7 to 12 atoms): 7 to 11 s each on 16 vCPUs (AMD EPYC, Intel Xeon).", "HSE06 band edges of a bulk crystal in our DFT code, 2 runs (7 to 12 atoms): 10 to 19 s each on 16 vCPUs (AMD EPYC).", "r²SCAN+rVV10 relaxation of a slab in our DFT code, 3 runs (98 to 242 atoms): 84 to 1,558 s each on 16 vCPUs (AMD EPYC, Intel Xeon).", "r²SCAN+rVV10 single point of a slab in our DFT code (242 atoms): 241 s on 60 vCPUs (Intel Xeon).", "r²SCAN+rVV10 single point of a slab in our DFT code, 2 runs (98 to 144 atoms): 95 to 105 s each on 16 vCPUs (AMD EPYC)."]}